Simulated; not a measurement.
{"material": "amorphous Al₇₀Ta₂₄Si₆ oxide", "family": "silicate, aluminate and oxynitride glasses", "design": {"Al": 70, "Mg": 0, "Sr": 0, "La": 0, "Y": 0, "Sc": 0, "Ta": 24, "Ti": 0, "nitrogen": 0}, "nominal_atomic_percent": {"Al": 25.27, "Ta": 8.66, "Si": 2.17, "O": 63.9}, "method": "One small cell of this glass, which a learned potential quenched from the melt. r²SCAN in the DFT code relaxed the atoms without spin, in a cell whose volume the potential had set, and HSE06 was run on the result. A gap lies between a cell's highest filled and lowest empty levels at Γ, so tail and defect states count. The formation energy is from the elements' crystals and O₂ and N₂ molecules, with no correction. The quench is many orders of magnitude faster than any real melt's, and the glass has no hydrogen or pores, so a deposited film may be denser or lighter. This composition may crystallise or unmix when it is really melted.", "check_against_measurements": "None of these values has been checked against measurements.", "atoms_in_the_cell": {"Al": 21, "O": 53, "Si": 2, "Ta": 7}, "shows_crystalline_order": false, "formation_energy_ev_per_atom": -3.057, "r2scan_gap_ev": 3.762, "hse06_gap_ev": 4.931, "relaxation": {"converged": true, "steps": 11, "energy_change_ev": -0.221, "largest_force_left_ev_per_angstrom": 0.041}, "structure_from_the_learned_potential": {"cubic_cell_side_angstrom": 10.161, "positions_angstrom": {"Al": [[0.559, 1.834, 0.906], [3.94, 1.808, 9.297], [2.872, 6.12, 9.95], [1.563, 3.659, 8.486], [3.293, 9.772, 3.9], [5.654, 5.677, 8.647], [8.334, 1.883, 4.808], [4.328, 2.342, 5.188], [9.386, 7.057, 2.32], [4.671, 4.039, 0.867], [8.496, 6.001, 9.496], [3.348, 1.569, 2.192], [8.79, 0.461, 7.644], [6.977, 2.933, 9.232], [3.787, 8.352, 8.904], [9.588, 9.482, 0.365], [7.701, 1.411, 1.841], [1.96, 8.762, 1.55], [4.873, 7.703, 5.592], [1.525, 9.95, 8.746], [8.901, 3.415, 7.424]], "O": [[3.056, 10.011, 2.151], [3.474, 6.713, 5.454], [7.946, 5.102, 3.83], [2.689, 2.791, 5.6], [7.939, 3.394, 5.892], [0.453, 3.48, 7.083], [4.184, 2.299, 0.863], [3.229, 4.961, 0.963], [1.684, 5.575, 8.656], [0.237, 8.2, 1.408], [8.28, 8.046, 3.235], [8.588, 5.891, 1.156], [7.417, 2.76, 0.754], [9.735, 3.689, 1.814], [6.282, 5.346, 7.091], [5.902, 4.509, 2.018], [6.832, 6.712, 9.519], [5.692, 1.589, 8.92], [3.452, 0.086, 8.888], [9.281, 0.842, 1.336], [9.663, 6.877, 8.558], [1.895, 8.211, 8.169], [1.926, 0.217, 4.874], [9.831, 9.774, 8.749], [0.71, 2.83, 9.717], [8.01, 8.774, 0.247], [7.309, 9.741, 7.337], [4.179, 6.556, 8.829], [6.491, 0.216, 2.004], [0.296, 5.95, 3.267], [1.472, 0.971, 7.502], [8.196, 2.004, 8.26], [1.743, 2.383, 2.222], [3.191, 3.108, 8.493], [2.349, 4.812, 3.93], [6.233, 6.815, 4.964], [2.825, 7.818, 0.332], [7.801, 2.541, 3.21], [5.012, 1.199, 6.346], [4.629, 8.589, 7.113], [0.049, 2.714, 4.416], [4.857, 8.95, 4.306], [5.473, 8.922, 9.479], [1.281, 0.103, 0.378], [8.209, 4.425, 8.74], [5.633, 4.161, 9.52], [9.382, 1.072, 6.078], [2.203, 8.073, 3.402], [6.019, 7.864, 1.753], [0.883, 6.695, 6.22], [7.475, 0.294, 4.394], [4.09, 1.387, 3.747], [5.291, 3.773, 4.902]], "Si": [[0.942, 6.873, 7.856], [6.556, 8.13, 0.257]], "Ta": [[7.739, 4.28, 2.144], [0.839, 3.896, 3.185], [5.582, 0.054, 7.687], [6.68, 9.056, 3.326], [6.634, 4.941, 5.307], [1.886, 6.574, 4.554], [1.223, 1.682, 5.843]]}}, "structure_relaxed_by_dft": {"cubic_cell_side_angstrom": 10.161, "positions_angstrom": {"Al": [[0.585, 1.787, 0.859], [3.956, 1.795, 9.309], [2.894, 6.103, 9.964], [1.547, 3.641, 8.492], [3.238, 9.751, 3.896], [5.662, 5.659, 8.657], [8.058, 1.794, 4.9], [4.337, 2.341, 5.202], [9.382, 7.06, 2.316], [4.684, 4.031, 0.888], [8.476, 6.007, 9.501], [3.385, 1.54, 2.186], [8.833, 0.495, 7.607], [6.992, 2.925, 9.266], [3.808, 8.356, 8.914], [9.594, 9.456, 0.333], [7.744, 1.384, 1.854], [1.958, 8.763, 1.516], [4.852, 7.721, 5.588], [1.524, 9.944, 8.686], [8.885, 3.43, 7.417]], "O": [[3.062, 9.994, 2.142], [3.43, 6.769, 5.511], [7.92, 5.095, 3.838], [2.748, 2.78, 5.722], [7.834, 3.397, 5.914], [0.432, 3.509, 7.097], [4.218, 2.287, 0.873], [3.21, 4.921, 0.976], [1.691, 5.564, 8.692], [0.245, 8.183, 1.381], [8.296, 8.076, 3.229], [8.561, 5.886, 1.164], [7.429, 2.737, 0.791], [9.728, 3.705, 1.852], [6.212, 5.364, 7.062], [5.942, 4.511, 2.017], [6.818, 6.711, 9.513], [5.704, 1.567, 8.93], [3.431, 0.088, 8.864], [9.313, 0.816, 1.316], [9.66, 6.859, 8.569], [1.892, 8.194, 8.162], [1.9, 0.295, 4.836], [9.838, 9.77, 8.716], [0.664, 2.844, 9.722], [8.023, 8.739, 0.24], [7.344, 9.758, 7.348], [4.188, 6.548, 8.837], [6.565, 0.154, 2.021], [0.337, 5.973, 3.226], [1.416, 0.999, 7.469], [8.211, 2.014, 8.267], [1.787, 2.358, 2.145], [3.172, 3.091, 8.551], [2.428, 4.89, 3.927], [6.209, 6.845, 4.914], [2.851, 7.798, 0.339], [7.836, 2.477, 3.262], [5.145, 1.219, 6.31], [4.654, 8.605, 7.122], [0.272, 2.961, 4.404], [4.791, 8.946, 4.303], [5.482, 8.939, 9.484], [1.288, 0.071, 0.335], [8.167, 4.431, 8.735], [5.628, 4.143, 9.529], [9.33, 1.157, 6.007], [2.174, 8.099, 3.44], [6.012, 7.847, 1.753], [0.848, 6.647, 6.238], [7.291, 0.208, 4.502], [4.081, 1.399, 3.756], [5.263, 3.803, 4.839]], "Si": [[0.946, 6.843, 7.871], [6.554, 8.135, 0.262]], "Ta": [[7.78, 4.268, 2.179], [0.98, 3.938, 3.053], [5.627, 0.058, 7.674], [6.655, 8.981, 3.339], [6.585, 4.961, 5.298], [1.868, 6.581, 4.576], [1.222, 1.743, 5.813]]}}, "run_times": ["a learned potential's quench at 7 K/ps in LAMMPS, 4 melts to a run, 4 runs (399 to 402 atoms): 3,178 to 3,744 s each on 4 vCPUs (AMD EPYC).", "a learned potential's quench of 6 small cells in LAMMPS (83 atoms): 284 s on 4 vCPUs (AMD EPYC).", "r²SCAN relaxation, 6 runs (78 to 83 atoms): 42 to 73 s each on 16 vCPUs (Intel Xeon).", "r²SCAN single point, 6 runs (78 to 83 atoms): 8 to 18 s each on 16 vCPUs (Intel Xeon).", "HSE06 single point, 6 runs (78 to 83 atoms): 12 to 40 s each on 16 vCPUs (AMD EPYC, Intel Xeon)."]}